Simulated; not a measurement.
{"formula": "CmCuZnAs2", "space_group": "P3m1", "property": "magnetic ground state among collinear orders", "method": {"name": "r²SCAN", "program": "dft", "known_error": "On compounds of Ce, Yb and the actinides in our tests, it told rightly whether a magnet has a net moment or is an antiferromagnet in 29 of 41, and gave moments to 30 of 43 that have no magnetic order."}, "notes": ["The moments are spins alone, and a site's is that within a sphere whose radius is about 0.4 of its atom's shortest bond.", "A label such as As2 counts that element's sites, in the structure's order.", "The values with spin–orbit coupling rest on a further run, with no atom moved and the spins started along c. All the others leave it out.", "The polarisation is averaged over about 0.1 eV.", "Nearly all the compounds of Cm from which the hull is built are copies of like elements' compounds, so a missing competing phase is likelier than usual.", "r²SCAN can choose the wrong magnetic order in a metal."], "caution": "Some of these results are doubtful; see the notes after them.", "structure": {"cell": {"a": 4.124, "c": 6.791}, "sites": [["Cm", "1a", 0, 0, 0], ["Cu", "1b", "1/3", "2/3", 0.3434], ["Zn", "1c", "2/3", "1/3", 0.6085], ["As", "1b", "1/3", "2/3", 0.7277], ["As", "1c", "2/3", "1/3", 0.2437]], "relaxed_in": "r²SCAN", "starting_structure": "a guess, made by putting other elements into another crystal's structure, with its cell estimated from like compounds, by learned potentials and a fit to DFT's volumes"}, "values": {"magnetic_order": "ferromagnetic", "kind_of_order_is_decided_in_this_method": false, "net_moment_μB_per_formula_unit": 7.0, "magnetisation_T": 0.82, "site_moments_μB": {"Cm": 6.75, "As2": -0.03}, "spin_polarisation_at_fermi_level_percent": 100, "whole_band_gap_of_the_insulating_spin_eV": 0.99, "with_spin_orbit": {"sizes_of_spin_moments_μB": {"Cm": 6.58}, "net_spin_moment_μB_per_formula_unit": 6.83}, "without_it_on_the_same_k_points": {"sizes_of_spin_moments_μB": {"Cm": 6.75}, "net_spin_moment_μB_per_formula_unit": 7.0}, "list_of_orders": [{"order": "spins opposed in 2/3 of the Cm–Cm pairs at 4.12 Å, all at 6.79 Å and 2/3 at 7.14 Å", "energy_meV_per_magnetic_atom": -0.1}, {"order": "parallel spins", "energy_meV_per_magnetic_atom": 0}, {"order": "spins opposed in 2/3 of the Cm–Cm pairs at 4.12 Å, all at 6.79 Å and 1/3 at 7.14 Å", "energy_meV_per_magnetic_atom": 0.0}, {"order": "spins opposed in 2/3 of the Cm–Cm pairs at 4.12 Å, none at 6.79 Å and 1/3 at 7.14 Å", "energy_meV_per_magnetic_atom": 1.0}]}, "ground_state": {"method": "r²SCAN", "program": "dft", "energy_above_hull_meV_per_atom": 0}, "notes_on_the_results": {"notes": ["By their coarse meshes of k-points, the list's energies can be several meV off.", "The magnetic order is undecided, since the lowest states are too close to rank with confidence. One of them has opposed spins and no net moment, and the values are for another.", "No state is clearly lower than this one, of those found from six collinear starts. The list's distances and energies, per Cm, are from rougher runs with fewer k-points, on the structure relaxed from parallel spins. With the full k-points, and relaxed only where that promised a gain, the best other state lies 0.1 meV per Cm lower. That is so slight that parallel spins are shown by convention. The gap depends on the order: in r²SCAN and on the same k-points, another state, with opposed spins and no net moment, has a gap of 0.33 eV. The list leaves out further states, from +1.0 up.", "It is a half-metal, with its gap in the minority spin."]}}